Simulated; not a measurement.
{"series": "added HX (5.3 per nm², or 8/3 for each (1×1) cell of the unreconstructed face), on β-Si₃N₄(0001) with 6.0 NH₂ and 6.0 NH per nm²", "what_changes": "the halogen X", "about": "These values are gathered from the members' own records, and the series may have further members that aren't given here. A pair of members is compared in the methods that have both. The methods disagree on it if two put it in opposite orders, each by more than any stated margin, and it's otherwise too close to tell if one is within that margin. Signs are counted likewise. A percentage is null where the mean size is within the margin. Agreement between methods doesn't show that they're right.", "quantities": [{"quantity": "the mean energy of HX(g) → HX(surface, split or whole), in eV", "methods_and_checks": ["r²SCAN+rVV10, on the lowest structures that a search on learned potentials and DFT's relaxations found. A mean or a change counts from the starting surface. RPBE, rev-vdW-DF2 and HSE06 are single points on the r²SCAN+rVV10 structures and lattice, and of those only rev-vdW-DF2 has dispersion. The cell keeps the untreated lattice, so a modified layer can be strained. Energies have no zero-point, thermal or spin–orbit terms, and none is a barrier. These values haven't been checked against measurements."], "members": [{"member": "F", "note": "The added atoms lie on the surface, and break none of its back bonds. Still whole: 0 of the 8 HF. Formed, and still on the surface: 4 NH₃ and 2 NH₄⁺.", "r²SCAN+rVV10": -1.38, "RPBE": -1.06, "rev-vdW-DF2": -1.27, "HSE06": -1.18}, {"member": "Cl", "note": "The added atoms lie on the surface, and break none of its back bonds. Still whole: 0 of the 8 HCl. Formed, and still on the surface: 2 NH₃ (2 bonded to an atom of the surface) and 3 NH₄⁺.", "r²SCAN+rVV10": -1.14, "RPBE": -0.73, "rev-vdW-DF2": -1.07, "HSE06": -0.94}], "agreement": {"margin": 0.03, "all methods": {"on_each_member's_sign": {"agree": 2, "disagree": 0}, "on_each_pair's_order": {"agree": 1, "disagree": 0}}, "RPBE against r²SCAN+rVV10": {"on_each_member's_sign": {"agree": 2, "disagree": 0}, "on_each_pair's_order": {"agree": 1, "disagree": 0}, "mean_difference": 0.365, "mean_absolute_difference_as_percent_of_the_mean_size": 29.0, "mean_absolute_difference_in_changes_between_members_as_percent_of_their_mean_size": 37.5}, "rev-vdW-DF2 against r²SCAN+rVV10": {"on_each_member's_sign": {"agree": 2, "disagree": 0}, "on_each_pair's_order": {"agree": 1, "disagree": 0}, "mean_difference": 0.09, "mean_absolute_difference_as_percent_of_the_mean_size": 7.1, "mean_absolute_difference_in_changes_between_members_as_percent_of_their_mean_size": 16.7}, "HSE06 against r²SCAN+rVV10": {"on_each_member's_sign": {"agree": 2, "disagree": 0}, "on_each_pair's_order": {"agree": 1, "disagree": 0}, "mean_difference": 0.2, "mean_absolute_difference_as_percent_of_the_mean_size": 15.9, "mean_absolute_difference_in_changes_between_members_as_percent_of_their_mean_size": 0.0}}}, {"quantity": "the rise of the vacuum level over the slab's inside, in eV", "methods_and_checks": ["r²SCAN+rVV10, on the lowest structures that a search on learned potentials and DFT's relaxations found. A mean or a change counts from the starting surface. RPBE, rev-vdW-DF2 and HSE06 are single points on the r²SCAN+rVV10 structures and lattice, and of those only rev-vdW-DF2 has dispersion. The cell keeps the untreated lattice, so a modified layer can be strained. Energies have no zero-point, thermal or spin–orbit terms, and none is a barrier. These values haven't been checked against measurements."], "members": [{"member": "F", "r²SCAN+rVV10": 0.53, "RPBE": 0.5, "rev-vdW-DF2": 0.51, "HSE06": 0.58}, {"member": "Cl", "r²SCAN+rVV10": 1.31, "RPBE": 1.3, "rev-vdW-DF2": 1.25, "HSE06": 1.35}], "agreement": {"margin": 0.03, "all methods": {"on_each_member's_sign": {"agree": 2, "disagree": 0}, "on_each_pair's_order": {"agree": 1, "disagree": 0}}, "RPBE against r²SCAN+rVV10": {"on_each_member's_sign": {"agree": 2, "disagree": 0}, "on_each_pair's_order": {"agree": 1, "disagree": 0}, "mean_difference": -0.02, "mean_absolute_difference_as_percent_of_the_mean_size": 2.2, "mean_absolute_difference_in_changes_between_members_as_percent_of_their_mean_size": 2.6}, "rev-vdW-DF2 against r²SCAN+rVV10": {"on_each_member's_sign": {"agree": 2, "disagree": 0}, "on_each_pair's_order": {"agree": 1, "disagree": 0}, "mean_difference": -0.04, "mean_absolute_difference_as_percent_of_the_mean_size": 4.3, "mean_absolute_difference_in_changes_between_members_as_percent_of_their_mean_size": 5.1}, "HSE06 against r²SCAN+rVV10": {"on_each_member's_sign": {"agree": 2, "disagree": 0}, "on_each_pair's_order": {"agree": 1, "disagree": 0}, "mean_difference": 0.045, "mean_absolute_difference_as_percent_of_the_mean_size": 4.9, "mean_absolute_difference_in_changes_between_members_as_percent_of_their_mean_size": 1.3}}}, {"quantity": "the energy to take off SiX₄(g), in eV", "methods_and_checks": ["r²SCAN+rVV10. Each value is one local removal from the lowest structure that a search found, with ligands from within 5 Å. What stays behind was only relaxed, so a value is an upper bound, and can jump by several eV between members with the atom that was within reach and how well its hole heals. All the methods share those structures, so their agreement doesn't make such a jump a trend in etching. None has been checked against a measurement. RPBE, rev-vdW-DF2 and HSE06 are single points on the r²SCAN+rVV10 structures and lattice, and of those only rev-vdW-DF2 has dispersion. The cell keeps the untreated lattice, so a modified layer can be strained. Energies have no zero-point, thermal or spin–orbit terms, and none is a barrier."], "members": [{"member": "F", "note": "Bonds cut: 3 Si–N and 1 Si–F. It had 1 of its 4 ligands, and took 3 from other atoms.", "r²SCAN+rVV10": 5.0, "RPBE": 3.51, "rev-vdW-DF2": 4.77, "HSE06": 4.42}, {"member": "Cl", "note": "Bonds cut: 4 Si–N and 1 Si–Cl. It had none of its 4 ligands, and took 4 from other atoms.", "r²SCAN+rVV10": 6.82, "RPBE": 4.66, "rev-vdW-DF2": 6.36, "HSE06": 6.08}], "agreement": {"margin": 0.03, "all methods": {"on_each_member's_sign": {"agree": 2, "disagree": 0}, "on_each_pair's_order": {"agree": 1, "disagree": 0}}, "RPBE against r²SCAN+rVV10": {"on_each_member's_sign": {"agree": 2, "disagree": 0}, "on_each_pair's_order": {"agree": 1, "disagree": 0}, "mean_difference": -1.83, "mean_absolute_difference_as_percent_of_the_mean_size": 30.9, "mean_absolute_difference_in_changes_between_members_as_percent_of_their_mean_size": 36.8}, "rev-vdW-DF2 against r²SCAN+rVV10": {"on_each_member's_sign": {"agree": 2, "disagree": 0}, "on_each_pair's_order": {"agree": 1, "disagree": 0}, "mean_difference": -0.345, "mean_absolute_difference_as_percent_of_the_mean_size": 5.8, "mean_absolute_difference_in_changes_between_members_as_percent_of_their_mean_size": 12.6}, "HSE06 against r²SCAN+rVV10": {"on_each_member's_sign": {"agree": 2, "disagree": 0}, "on_each_pair's_order": {"agree": 1, "disagree": 0}, "mean_difference": -0.66, "mean_absolute_difference_as_percent_of_the_mean_size": 11.2, "mean_absolute_difference_in_changes_between_members_as_percent_of_their_mean_size": 8.8}}}, {"quantity": "the energy to take off NH₃(g), in eV", "methods_and_checks": ["r²SCAN+rVV10. Each value is one local removal from the lowest structure that a search found, with ligands from within 5 Å. What stays behind was only relaxed, so a value is an upper bound, and can jump by several eV between members with the atom that was within reach and how well its hole heals. All the methods share those structures, so their agreement doesn't make such a jump a trend in etching. None has been checked against a measurement. RPBE, rev-vdW-DF2 and HSE06 are single points on the r²SCAN+rVV10 structures and lattice, and of those only rev-vdW-DF2 has dispersion. The cell keeps the untreated lattice, so a modified layer can be strained. Energies have no zero-point, thermal or spin–orbit terms, and none is a barrier."], "members": [{"member": "F", "note": "Bonds cut: none. It had 3 of its 3 ligands already.", "r²SCAN+rVV10": 0.51, "RPBE": 0.16, "rev-vdW-DF2": 0.47, "HSE06": 0.31}, {"member": "Cl", "note": "Bonds cut: 1 N–H. It had 3 of its 3 ligands already.", "r²SCAN+rVV10": 1.09, "RPBE": 0.79, "rev-vdW-DF2": 1.03, "HSE06": 0.93}], "agreement": {"margin": 0.03, "all methods": {"on_each_member's_sign": {"agree": 2, "disagree": 0}, "on_each_pair's_order": {"agree": 1, "disagree": 0}}, "RPBE against r²SCAN+rVV10": {"on_each_member's_sign": {"agree": 2, "disagree": 0}, "on_each_pair's_order": {"agree": 1, "disagree": 0}, "mean_difference": -0.325, "mean_absolute_difference_as_percent_of_the_mean_size": 40.6, "mean_absolute_difference_in_changes_between_members_as_percent_of_their_mean_size": 8.6}, "rev-vdW-DF2 against r²SCAN+rVV10": {"on_each_member's_sign": {"agree": 2, "disagree": 0}, "on_each_pair's_order": {"agree": 1, "disagree": 0}, "mean_difference": -0.05, "mean_absolute_difference_as_percent_of_the_mean_size": 6.3, "mean_absolute_difference_in_changes_between_members_as_percent_of_their_mean_size": 3.4}, "HSE06 against r²SCAN+rVV10": {"on_each_member's_sign": {"agree": 2, "disagree": 0}, "on_each_pair's_order": {"agree": 1, "disagree": 0}, "mean_difference": -0.18, "mean_absolute_difference_as_percent_of_the_mean_size": 22.5, "mean_absolute_difference_in_changes_between_members_as_percent_of_their_mean_size": 6.9}}}]}